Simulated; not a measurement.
{"series": "Adsorption of the chlorosilanes on AlN(0001), with NH₂ on three in four of the top Al atoms and NH₃ on the rest", "what_changes": "the number of Cl", "about": "These values are gathered from the members' own records, and the series may have further members that aren't given here. A pair of members is compared in the methods that have both. The methods disagree on it if two put it in opposite orders, each by more than any stated margin, and it's otherwise too close to tell if one is within that margin. Signs are counted likewise. A percentage is null where the mean size is within the margin. Agreement between methods doesn't show that they're right.", "quantities": [{"quantity": "adsorption energy, in eV", "methods_and_checks": ["Plane-wave PAW DFT, with one adsorbate in a periodic slab's cell. A learned potential proposed the poses, r²SCAN+rVV10 relaxed the best, and the other functionals took its lowest structure, which they relaxed again on metals and left as it was elsewhere, so another form may be lower in them. Each value is for the lowest structure found in which the adsorbate stays whole, counted from the clean slab and the free adsorbate, and is negative for binding. A member that reacted in every start, or in effect in its lowest structure, is missing. Reactions weren't searched for and no barrier was calculated, so a member with no remark on a lower product may be only metastable too. Members can also differ in their cell, as each one's coverage shows, and unlike surfaces in their slab's thickness and in how fully they're ended."], "members": [{"member": "SiH4", "note": "1.0 per nm²; no bond to the surface; its class is unchecked against measurements", "r²SCAN+rVV10": -0.23, "rev-vdW-DF2": -0.2, "RPBE-D3": -0.23, "HSE06-D3": -0.27, "ωB97M-V": -0.26}, {"member": "SiH2Cl2", "note": "1.0 per nm²; no bond to the surface; its class is unchecked against measurements", "r²SCAN+rVV10": -0.36, "rev-vdW-DF2": -0.32, "RPBE-D3": -0.35, "HSE06-D3": -0.42, "ωB97M-V": -0.41}, {"member": "SiHCl3", "note": "1.0 per nm²; no bond to the surface; its class is unchecked against measurements", "r²SCAN+rVV10": -0.39, "rev-vdW-DF2": -0.34, "RPBE-D3": -0.37, "HSE06-D3": -0.45, "ωB97M-V": -0.43}, {"member": "SiCl4", "note": "1.0 per nm²; no bond to the surface; the search also met a lower product of a reaction, at -1.38 eV in r²SCAN+rVV10; its class is unchecked against measurements", "r²SCAN+rVV10": -0.4, "rev-vdW-DF2": -0.35, "RPBE-D3": -0.39, "HSE06-D3": -0.47, "ωB97M-V": -0.44}], "agreement": {"margin": 0.05, "all methods": {"on_each_member's_sign": {"agree": 4, "disagree": 0}, "on_each_pair's_order": {"agree": 3, "disagree": 0, "too_close_to_tell": 3}}, "rev-vdW-DF2 against r²SCAN+rVV10": {"on_each_member's_sign": {"agree": 4, "disagree": 0}, "on_each_pair's_order": {"agree": 3, "disagree": 0, "too_close_to_tell": 3}, "mean_difference": 0.0425, "mean_absolute_difference_as_percent_of_the_mean_size": 12.3, "mean_absolute_difference_in_changes_between_members_as_percent_of_their_mean_size": 13.0}, "RPBE-D3 against r²SCAN+rVV10": {"on_each_member's_sign": {"agree": 4, "disagree": 0}, "on_each_pair's_order": {"agree": 3, "disagree": 0, "too_close_to_tell": 3}, "mean_difference": 0.01, "mean_absolute_difference_as_percent_of_the_mean_size": 2.9, "mean_absolute_difference_in_changes_between_members_as_percent_of_their_mean_size": 11.1}, "HSE06-D3 against r²SCAN+rVV10": {"on_each_member's_sign": {"agree": 4, "disagree": 0}, "on_each_pair's_order": {"agree": 3, "disagree": 0, "too_close_to_tell": 3}, "mean_difference": -0.0575, "mean_absolute_difference_as_percent_of_the_mean_size": 16.7, "mean_absolute_difference_in_changes_between_members_as_percent_of_their_mean_size": 16.7}, "ωB97M-V against r²SCAN+rVV10": {"on_each_member's_sign": {"agree": 4, "disagree": 0}, "on_each_pair's_order": {"agree": 3, "disagree": 0, "too_close_to_tell": 3}, "mean_difference": -0.04, "mean_absolute_difference_as_percent_of_the_mean_size": 11.6, "mean_absolute_difference_in_changes_between_members_as_percent_of_their_mean_size": 11.1}}}]}